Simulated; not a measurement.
{"formula": "CaNi4Ga", "space_group": "Cmmm", "property": "orbital make-up of the electronic states", "method": {"name": "r²SCAN, with Löwdin's projections of the states", "program": "our DFT code", "known_error": "In our tests on 61 crystals, our DFT code and VASP agreed within 0.05 eV on a centre and 1 point on a share nine times in ten, but another choice of orbitals often changes a share by 10 to 60% of itself, and typically moves a centre by 0.1 eV, or by 0.3 for an early metal's d and 0.7 for a metal's p."}, "notes": ["Our DFT code projects the states on free atoms' orbitals, made orthogonal by Löwdin's method, and our own script averages over energy, so counts and shares are approximate.", "A shell's centre is the mean energy of the middle 80% of its filled states, over all its element's atoms, and its marks are the means around their 10% and 90% points. Its count includes its share of the bonds, so a formally empty shell has one too.", "Energies are from the Fermi level, and states are counted down to −12 eV, or −17 for Ga 4s and Ga 4p. A shell may have gaps between its marks, so its centre is a mean and needn't be a level. Weight in a distant band can pull a mark far out, and the centre too.", "Densities of states are of both spins, and are converged to about 5%, except beside narrow peaks and in dips. Those at the Fermi level are averaged over about 0.1 eV, so beside a steep edge they take in its tail.", "The rest of the states lies in shells that aren't named, such as most elements' outer s, or in no orbital, as between the atoms. Most metals' empty p shells aren't projected on, so their neighbours' counts and shares take in part of that weight.", "The empty d shell of Ca is projected on for the shares, and not for the counts.", "The d shell of Ca is wide enough to take in part of the neighbours' states, so its weight at the Fermi level can be too high."], "values": {"filled_shells": {"Ni 3d": {"electrons_per_atom": 8.9, "centre_eV": -1.66, "lower_mark_eV": -3.2, "upper_mark_eV": -0.5}, "Ga 4s": {"electrons_per_atom": 1.4, "centre_eV": -7.17, "lower_mark_eV": -8.7, "upper_mark_eV": -2.8}, "Ga 4p": {"electrons_per_atom": 2.7, "centre_eV": -3.39, "lower_mark_eV": -5.6, "upper_mark_eV": -1.2}}, "states_at_the_fermi_level_per_eV_per_atom": 0.66, "mean_states_per_eV_per_atom_in_ranges_from_the_fermi_level": {"−1.5 to 0 eV": 1.87, "−0.3 to 0 eV": 0.86, "0 to 0.3 eV": 0.48, "0 to 1.5 eV": 0.49}, "shares_at_the_fermi_level_percent": {"Ni 3d": 79, "Ga 4p": 6, "Ca 3d": 3, "Ga 4s": 2, "the rest": 10}, "states_at_the_fermi_level_per_eV_per_atom_of_its_element": {"Ca 3d": 0.13, "Ni 3d": 0.78, "Ga 4s": 0.072, "Ga 4p": 0.23}}, "structure": {"cell": {"a": 4.947, "b": 8.537, "c": 3.943}, "sites": [["Ca", "2a", 0, 0, 0], ["Ni", "4f", 0.25, 0.25, 0.5], ["Ni", "4i", 0, 0.3275, 0], ["Ga", "2c", 0.5, 0, 0.5]], "relaxed_in": "r²SCAN", "starting_structure": "a guess, made by putting other elements into another crystal's structure, and relaxing or resizing it with learned potentials"}, "ground_state": {"method": "r²SCAN", "program": "our DFT code", "energy_above_hull_meV_per_atom": 0, "magnetic_order": "none"}, "notes_on_the_results": {"notes": ["Within 1.5 eV of the Fermi level the density of states, per eV and atom and averaged over about 0.1 eV, is highest (3.60) at −0.65 eV. It stays above half of that from −0.97 to −0.38 eV. Within 1.5 eV of the Fermi level it is lowest (0.33) at +0.35 eV."]}, "run_times": {"this_property": ["Our DFT code, r²SCAN single point with density of states, 2 runs (6 atoms, 576 k-points, 3,825-point k-mesh for the density of states): 14 to 16 s each on 16 vCPUs (AMD EPYC).", "Of these, the runs added for the analysis of the shells (methods run: r²SCAN) used 4.3 vCPU-minutes.", "Of these, the runs added for the analysis of the Fermi level (methods run: r²SCAN) used 3.7 vCPU-minutes.", "A calculation may also rest on runs that weren't added for it."]}}